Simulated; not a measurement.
{"reaction": "NiCl2 + SiH2I2 → NiClI + SiH2ClI", "what": "Exchange of ligands in the gas: Cl on Ni changes places with I on the Si of SiH2I2.", "about": "One reaction of two uncharged molecules in the gas. The first is a precursor for atomic layer or chemical vapour deposition, a fragment of one or the product of its earlier exchanges, and the other a co-reactant, etchant, by-product or radical that it may meet. Such reactions run where doses overlap, and are only analogues of those on a surface. The reaction was listed by rule, so the same pair may react faster in another way, and its molecules may never have been made. Each is taken as a monomer, though some, such as BH3 and many of Al's, dimerise. Formulas show which atoms are joined, and no multiple bonds.", "method": {"program": "PySCF 2.15.1, in Gaussian basis sets with density fitting. Elements beyond Kr have scalar-relativistic core potentials, and lighter ones no relativity.", "search": "The learned potential OrbMol-v2 searched each molecule's shapes, conformers and spins. It sought the path from random guesses with the bonds half made, and by drawing the free molecules together, and followed each saddle down on both sides. Isomers of one complex are taken to interconvert freely.", "structures": "The lowest few forms of each molecule and the lowest path's saddles were relaxed in ωB97X-D3(BJ), in def2-TZVP with def2-SVP on C and H. So were that path's intermediates, and the reactants' complex and the deepest one where the potential binds them by over 34 kJ/mol, in one whole spin. That functional also gave the harmonic vibrations (by finite differences), the dipoles, the Mayer bond orders and the Hirshfeld charges, whose free atoms are spherical, spin-restricted Hartree–Fock ones.", "energies": "Single points on those structures in def2-TZVPD, with no counterpoise correction. ωB97M-V is the main method, and each molecule has the spin that is lowest in it. Open shells are unrestricted, and so is a singlet saddle, pair's complex or molecule with a partly filled d shell, where ωB97X-D3(BJ) finds that lower. Those states were tested for stability only in that functional, from which the others start. The d⁰ molecules of Cr, Ru and Os were tested too, unless a doubt says otherwise, but are taken as open shells only where all four functionals prefer that by 8 kJ/mol or more, since exact exchange favours it. Other singlet molecules are restricted and untested. r²SCAN has no exact exchange, and usually puts barriers too low. Spin–orbit coupling is left out, but for the levels of free O, OH and halogen atoms, which are from separate first-order PBE0 runs in our DFT code.", "CCSD(T)": "On restricted Hartree–Fock orbitals with a frozen core, in def2-TZVPP, plus MP2's change on going to def2-QZVPP. It isn't extrapolated to a complete basis. Transition metals' outer s and p shells, and the d shells of Ga to Br and In to I, are correlated in these valence bases with no counterpoise correction, which overbinds their saddles and complexes (by up to 26 kJ/mol, or 39%, in a few tests in MP2).", "thermal_terms": "Ideal gases at 1 bar, of rigid rotors with unscaled harmonic vibrations, each in one conformer. The entropy of modes under about 100 cm⁻¹ is damped by Grimme's formula. All the methods share these terms.", "rates": "Transition-state theory from the free reactants over each saddle, with Eckart's tunnelling. That is in series with their meeting, as hard spheres 5 Å across, and with the products' parting, by detailed balance with such a meeting (or for a single product, with its falling apart at kT/h). They're forward rates, in the limit of high pressure, with any complex in a steady state. An error of 10 kJ/mol changes one eightfold at 300 °C. The shared entropies' error can be tenfold too, and isn't in the spread."}, "known_errors": ["Against measurements on small molecules, ωB97M-V missed three of our five marks. Its reaction enthalpies are off by 7 kJ/mol on average (8%) in 27 cases with no transition metal, which passed, and by 20 (24%) in 14 with one, which missed. Its 16 rates of abstraction are off threefold on average, which passed. Its 12 other rates are off twentyfold, and their changes between like cases by 106%, which missed. The worst are its only two of transition metals: Ti(NMe2)4 with NH3 is ten million times too slow, for no known reason, and Fe(CO)4 with H2, which changes spin, 20,000 times too fast. Its 20 activation energies are off by 7 kJ/mol (42%), which missed. In that order CCSD(T), which lacks that Ti case, is off by 6%, 16%, elevenfold, eightfold and 21%. Four more cases have no calculated rate. Nearly all the rates are of silanes and germanes, and none is of Mo, W, Ru, Rh or Ir, nor of an exchange between centres, a silylation, an addition to an oxo or a transfer of O.", "In 47 random cases with a rate, most of them small, a separate search from other random starts gave one over ten times higher in 1 (2%), by 300,000 times, and over ten times lower in 2.", "DFT refines only the potential's lowest saddle for a stage, unless that fails. "], "molecules": {"NiCl2": {"spin": "triplet", "reacting_bonds": ["Ni–Cl 2.07 Å, order 1.15"], "charges_e": ["Ni +0.41"], "dipole_D": 0.01, "symmetry_number": 2}, "SiH2I2": {"spin": "singlet", "reacting_bonds": ["Si–I 2.41 Å, order 1.18"], "charges_e": ["Si +0.24"], "dipole_D": 0.84, "symmetry_number": 2}, "NiClI": {"spin": "triplet", "reacting_bonds": ["Ni–I 2.37 Å, order 1.31"], "charges_e": ["Ni +0.34"], "dipole_D": 0.89, "symmetry_number": 1}, "SiH2ClI": {"spin": "singlet", "reacting_bonds": ["Si–Cl 2.04 Å, order 1.18"], "charges_e": ["Si +0.30"], "dipole_D": 1.06, "symmetry_number": 1}}, "reaction_enthalpy_at_298_K_kJ_mol": {"ωB97M-V": -31.0, "PW6B95-D3(BJ)": -32.5, "PBE0-D3(BJ)": -30.5, "r²SCAN-D4": -36.4, "CCSD(T)": -29.9, "range": "6.5 kJ/mol, 20% of their mean size", "signs": "agree"}, "of_which_zero_point_kJ_mol": 1.0, "reaction_entropy_at_298_K_J_mol_K": 10.8, "ωB97M-V_reaction_free_energy_at_1_bar_kJ_mol": {"100 °C": -35.1, "200 °C": -36.2, "300 °C": -37.3, "400 °C": -38.4}, "paths": [{"whole_spin": "triplet", "tries": 240, "path": "The lowest found. A lower one may exist.", "stages": [{"saddle_between": "the reactants' complex and the products' complex, by descents in DFT", "imaginary_mode_cm-1": "183i", "enthalpy_over_the_free_reactants_at_298_K_kJ_mol": {"ωB97M-V": 5.4, "PW6B95-D3(BJ)": -10.6, "PBE0-D3(BJ)": -3.4, "r²SCAN-D4": 0.5, "CCSD(T)": 2.9, "range": "16.0 kJ/mol, of values near zero", "signs": "differ"}, "of_which_zero_point_kJ_mol": 2.6, "entropy_at_298_K_J_mol_K": -161.0, "parting": ["Ni–Cl 2.35 Å, order 0.49", "Si–I 2.71 Å, order 0.70"], "forming": ["Ni–I 2.59 Å, order 0.65", "Si–Cl 2.28 Å, order 0.75"], "other_bonds_between_the_two": ["Ni–I 2.69 Å, order 0.49"], "charge_on_the_first_reactants_atoms_e": -0.16, "spin_on_them": 1.82, "structure_Å": "Ni 0.00 0.00 0.00; Cl 0.75 1.83 1.26; Cl 0.64 -1.86 -0.78; I -2.28 0.60 1.07; Si -0.99 2.81 0.17; H -0.24 4.08 0.33; H -2.37 3.32 -0.02; I -0.39 1.77 -1.98"}], "lowest_complexes_found": [{"what": "the products' complex", "enthalpy_over_the_free_reactants_at_298_K_kJ_mol": {"ωB97M-V": -77.0, "PW6B95-D3(BJ)": -80.2, "PBE0-D3(BJ)": -80.1, "r²SCAN-D4": -81.5, "range": "4.5 kJ/mol, 6% of their mean size", "signs": "agree"}, "entropy_at_298_K_J_mol_K": -134.5, "parting": ["Ni–Cl 4.42 Å, order 0.00", "Si–I 5.90 Å, order 0.00"], "forming": ["Ni–I 2.42 Å, order 1.14", "Si–Cl 2.02 Å, order 1.23"], "other_bonds_between_the_two": ["Ni–I 2.62 Å, order 0.54"], "charge_on_the_first_reactants_atoms_e": -0.11, "spin_on_them": 1.74}, {"what": "the reactants' complex", "enthalpy_over_the_free_reactants_at_298_K_kJ_mol": {"ωB97M-V": -52.4, "PW6B95-D3(BJ)": -54.9, "PBE0-D3(BJ)": -56.9, "r²SCAN-D4": -52.5, "range": "4.5 kJ/mol, 8% of their mean size", "signs": "agree"}, "entropy_at_298_K_J_mol_K": -141.4, "parting": ["Ni–Cl 2.14 Å, order 0.93", "Si–I 2.46 Å, order 0.99"], "forming": ["Ni–I 2.62 Å, order 0.55", "Si–Cl 3.23 Å, order 0.10"], "charge_on_the_first_reactants_atoms_e": -0.23, "spin_on_them": 1.89}]}], "rates": {"°C": [100, 200, 300, 400], "log10_rate_constant_cm3_per_molecule_and_s": {"ωB97M-V": [-15.6, -15.3, -15.0, -14.9], "PW6B95-D3(BJ)": [-13.4, -13.5, -13.6, -13.6], "PBE0-D3(BJ)": [-14.4, -14.3, -14.2, -14.2], "r²SCAN-D4": [-14.9, -14.7, -14.6, -14.5], "CCSD(T)": [-15.2, -15.0, -14.8, -14.7], "range": [2.2, 1.8, 1.4, 1.3]}, "ωB97M-V_log10_chance_per_collision": [-6.0, -5.7, -5.5, -5.4], "ωB97M-V_limited_at_300_°C_by": "a saddle", "ωB97M-V_tunnelling_factor_at_the_highest_saddle": [1.0, 1.0, 1.0, 1.0]}, "run_times": ["search over shapes, conformers and spins, with the learned potential OrbMol-v2, 4 runs (3 to 5 atoms): 12 to 13 s each on 4 vCPUs (AMD EPYC, Intel Xeon).", "ωB97X-D3(BJ) relaxations and vibrations, and single points in four functionals, in PySCF, 2 runs (3 atoms): 596 to 1,220 s each on 16 vCPUs (AMD EPYC).", "ωB97X-D3(BJ) relaxations and vibrations, and single points in four functionals, in PySCF, 2 runs (5 atoms): 95 to 118 s each on 4 vCPUs (AMD EPYC).", "search for a reaction's path, with the learned potential OrbMol-v2, 2 runs (8 atoms): 197 to 324 s each on 16 vCPUs (AMD EPYC).", "ωB97X-D3(BJ) saddle search and vibrations, and single points in four functionals, in PySCF (8 atoms): 3,359 s on 8 vCPUs (AMD EPYC).", "ωB97X-D3(BJ) relaxation of a complex, its vibrations, and single points in four functionals, in PySCF, 2 runs (8 atoms): 2,015 to 2,846 s each on 8 vCPUs (AMD EPYC, Intel Xeon).", "CCSD(T) in a triple-zeta basis, and MP2 in that and a quadruple-zeta one, in PySCF (8 atoms): 16,759 s on 32 vCPUs (AMD EPYC).", "CCSD(T) in a triple-zeta basis, and MP2 in that and a quadruple-zeta one, in PySCF, 3 runs (3 to 5 atoms): 122 to 543 s each on 8 vCPUs (AMD EPYC).", "CCSD(T) in a triple-zeta basis, and MP2 in that and a quadruple-zeta one, in PySCF (5 atoms): 82 s on 4 vCPUs (AMD EPYC)."]}